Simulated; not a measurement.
{"series": "Adsorption of HBr on monoclinic ZrO₂(001)", "what_changes": "how the surface is ended", "about": "These values are gathered from the members' own records, and the series may have further members that aren't given here. A pair of members is compared in the methods that have both. The methods disagree on it if two put it in opposite orders, each by more than any stated margin, and it's otherwise too close to tell if one is within that margin. Signs are counted likewise. A percentage is null where the mean size is within the margin. Agreement between methods doesn't show that they're right.", "quantities": [{"quantity": "adsorption energy, in eV", "methods_and_checks": ["Plane-wave PAW DFT, with one adsorbate in a periodic slab's cell. A learned potential proposed the poses, r²SCAN+rVV10 relaxed the best, and the other functionals took its lowest structure, which they relaxed again on metals and left as it was elsewhere, so another form may be lower in them. Each value is for the lowest structure found in which the adsorbate stays whole, counted from the clean slab and the free adsorbate, and is negative for binding. A member that reacted in every start, or in effect in its lowest structure, is missing. Reactions weren't searched for and no barrier was calculated, so a member with no remark on a lower product may be only metastable too. Members can also differ in their cell, as each one's coverage shows, and unlike surfaces in their slab's thickness and in how fully they're ended."], "members": [{"member": "fluorinated monoclinic ZrO₂(001), with 7.5 bridging F per nm²", "note": "0.9 per nm²; Br bonded to the surface's Zr at 3.09 Å; the search also met a lower product of a reaction, at -1.34 eV in r²SCAN+rVV10; its class is unchecked against measurements", "r²SCAN+rVV10": -0.58, "rev-vdW-DF2": -0.47, "RPBE-D3": -0.4, "HSE06-D3": -0.59, "ωB97M-V": -0.58}, {"member": "hydroxylated monoclinic ZrO₂(001), with 7.5 bridging OH per nm²", "note": "0.9 per nm²; hydrogen-bonded; the search also met a lower product of a reaction, at -1.62 eV in r²SCAN+rVV10; its class is unchecked against measurements", "r²SCAN+rVV10": -0.41, "rev-vdW-DF2": -0.35, "RPBE-D3": -0.4, "HSE06-D3": -0.45, "ωB97M-V": -0.34}], "agreement": {"margin": 0.05, "all methods": {"on_each_member's_sign": {"agree": 2, "disagree": 0}, "on_each_pair's_order": {"agree": 0, "disagree": 0, "too_close_to_tell": 1}}, "rev-vdW-DF2 against r²SCAN+rVV10": {"on_each_member's_sign": {"agree": 2, "disagree": 0}, "on_each_pair's_order": {"agree": 1, "disagree": 0}, "mean_difference": 0.085, "mean_absolute_difference_as_percent_of_the_mean_size": 17.2, "mean_absolute_difference_in_changes_between_members_as_percent_of_their_mean_size": 29.4}, "RPBE-D3 against r²SCAN+rVV10": {"on_each_member's_sign": {"agree": 2, "disagree": 0}, "on_each_pair's_order": {"agree": 0, "disagree": 0, "too_close_to_tell": 1}, "mean_difference": 0.095, "mean_absolute_difference_as_percent_of_the_mean_size": 19.2, "mean_absolute_difference_in_changes_between_members_as_percent_of_their_mean_size": 100.0}, "HSE06-D3 against r²SCAN+rVV10": {"on_each_member's_sign": {"agree": 2, "disagree": 0}, "on_each_pair's_order": {"agree": 1, "disagree": 0}, "mean_difference": -0.025, "mean_absolute_difference_as_percent_of_the_mean_size": 5.1, "mean_absolute_difference_in_changes_between_members_as_percent_of_their_mean_size": 17.6}, "ωB97M-V against r²SCAN+rVV10": {"on_each_member's_sign": {"agree": 2, "disagree": 0}, "on_each_pair's_order": {"agree": 1, "disagree": 0}, "mean_difference": 0.035, "mean_absolute_difference_as_percent_of_the_mean_size": 7.1, "mean_absolute_difference_in_changes_between_members_as_percent_of_their_mean_size": 41.2}}}]}